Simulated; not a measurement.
{"property": "segregation of a dopant, solute or vacancy to a planar fault", "host": "InSb", "host_structure": "zinc-blende", "fault": "intrinsic stacking fault on (1 1 1)", "guest": "As on a site of In, neutral", "series": ["Guests on sites of In at the intrinsic stacking fault on (1 1 1) in zinc-blende InSb"], "definition": "A segregation energy is that of the cell with the guest at a site, less that with it at the reference, 8.1 Å from the fault's middle. A negative one means that the fault binds the guest. The record is for this charge alone, which needn't be the stable one.", "method": "r²SCAN in VASP 6.6.1, with plane waves and PAW, in a fixed periodic cell of 120 sites, in which the faults lie 19 Å apart and the guest 16.1 Å from its images. The learned potential PET-MAD, which knows no charge, relaxed 20 starts, with the guest or its neighbours pushed off each site. r²SCAN relaxed every atom, from each ideal site, and from six pushes of the guest or a neighbour, shaken and without symmetry. It took the PAW files Sb_GW, In and As, and our own optimiser moved the atoms. Any Bader charges are critic2's, on VASP's grid, and any moments are within the PAW spheres. The plane waves had a cutoff of 350 eV, with Gaussian smearing of 0.01 eV, and energies are taken to zero width. The k-mesh was 2×2×1, shifted off Γ. Each final structure was run with and without spin, unless it had closed shells and a gap of over 0.4 eV, and the lower state kept. HSE06 and PBEsol repeated the main sites as single points on r²SCAN's structures, at 350 and 350 eV. The structures were scaled by 0.996 for PBEsol, which brings the pure host to that functional's own volume. HSE06 began from r²SCAN's spin, at the one k-point (¼, ¼, ¼) and with a coarser grid for the orbitals, and its energies add r²SCAN's change from those to its own mesh and grid. There is no spin–orbit coupling, and no vibration or temperature. Neighbours are listed out to 3.47 Å, or to 1.22 times the nearest one's distance if that is more. The clean fault's and the perfect crystal's values are from smaller cells, with their own meshes and cutoffs.", "known_errors": "No segregation energy has been checked against a measurement. Wider or longer cells moved ten guests' energies by 0.003 eV (3%) on average, and at most by 0.019. A search with about three times the starts, and harder shakes, changed one of 32 cases drawn at random by over 0.01 eV: an interstitial H, by 0.08. None of those guests had a lone pair. Any checks and tests that are quoted were made in another program, our DFT code, on like cells. On 33 cases in semiconductors, the two programs' segregation energies differed on average by 0.005 eV (2%) in r²SCAN and 0.004 (2%) in HSE06, and at most by 0.04 of 1.5 eV.", "doubts": ["Some of these results are doubtful; see the notes after them."], "segregation_energy_on_the_site_nearest_the_fault's_middle_eV": {"r2SCAN": -0.037, "HSE06": -0.029, "PBEsol": -0.04}, "agreement": "The methods agree on the sign. They span 0.011, or 31% of their mean size.", "sites": [{"height_ang": 0.48, "segregation_energy_eV": {"r2SCAN": -0.037, "HSE06": -0.029, "PBEsol": -0.04}, "r2SCAN": {"without_the_guest": {"stacking": "hexagonal", "neighbours_ang": "3 Sb at 2.844, 1 Sb at 2.854"}, "neighbours_ang": "3 Sb at 2.824, 1 Sb at 2.851", "move_off_the_site_ang": 0.01, "bader_charge_e": -0.1, "gap_on_a_mesh_that_misses_the_band_edges_eV": 0.82}}, {"height_ang": -3.33, "segregation_energy_eV": {"r2SCAN": -0.004, "HSE06": -0.005, "PBEsol": -0.007}, "r2SCAN": {"without_the_guest": {"stacking": "hexagonal", "neighbours_ang": "3 Sb at 2.843, 1 Sb at 2.855"}, "neighbours_ang": "3 Sb at 2.818, 1 Sb at 2.856", "move_off_the_site_ang": 0.01, "bader_charge_e": -0.1, "gap_on_a_mesh_that_misses_the_band_edges_eV": 0.85}}, {"height_ang": 4.28, "segregation_energy_eV": {"r2SCAN": -0.01}, "r2SCAN": {"without_the_guest": {"stacking": "cubic", "neighbours_ang": "4 Sb at 2.843"}, "neighbours_ang": "1 Sb at 2.814, 3 Sb at 2.828", "move_off_the_site_ang": 0.02, "bader_charge_e": -0.1, "gap_on_a_mesh_that_misses_the_band_edges_eV": 0.85}}, {"height_ang": -7.12, "segregation_energy_eV": {"r2SCAN": 0.06}, "r2SCAN": {"without_the_guest": {"stacking": "cubic", "neighbours_ang": "4 Sb at 2.842"}, "neighbours_ang": "1 Sb at 2.817, 3 Sb at 2.823", "move_off_the_site_ang": 0.01, "bader_charge_e": -0.1, "gap_on_a_mesh_that_misses_the_band_edges_eV": 0.83}}, {"height_ang": 8.07, "role": "the reference", "stands_at_eV": 0.0, "r2SCAN": {"without_the_guest": {"stacking": "cubic", "neighbours_ang": "4 Sb at 2.842"}, "neighbours_ang": "4 Sb at 2.822", "move_off_the_site_ang": 0.0, "bader_charge_e": -0.1, "gap_on_a_mesh_that_misses_the_band_edges_eV": 0.86}}], "change_in_the_fault's_energy_for_each_percent_of_those_sites_mJ_per_m2": {"about": "It's an estimate for dilute guests spread at random, with no segregation. One part sums the energies on the 3 atomic planes of In nearest the fault, and is uncertain by about 1.5, from the reference alone. The other is from the clean fault's energies in our DFT code under biaxial strains of ±2%, as each per cent changes the lattice by −0.002%, taken as alike along all axes.", "r2SCAN": -0.4, "its_parts": {"from_the_sites": -0.4, "from_the_lattice": 0.0}}, "relaxation_volume_at_the_reference_from_the_cell's_pressure_r2SCAN_ang3": -0.5, "clean_fault_r2SCAN": {"energy_mJ_per_m2": 34.8, "expansion_along_the_normal_ang": 0.02, "volume_for_each_site_ang3": 35.42}, "perfect_crystal_r2SCAN": {"space_group": "F-43m (216)", "unstrained_cell_to_which_the_indices_refer": {"a_ang": 6.566, "b_ang": 6.566, "c_ang": 6.566, "alpha": 90.0, "beta": 90.0, "gamma": 90.0}, "bulk_modulus_at_fixed_shape_and_sites_GPa": 43, "unstrained_gap_on_its_own_denser_mesh_eV": 0.0}, "structures_r2SCAN": {"about": "The atoms are those nearest the guest, in Å from it, with z along the fault's normal.", "cell_ang": [[13.928, -8.041, 0.0], [0.0, 16.083, 0.0], [0.0, 0.0, 18.974]], "at_a_height_of_0.48_ang": ["As 0.000 0.000 0.000", "Sb 2.308 -1.330 -0.930", "Sb 0.004 2.666 -0.931", "Sb -2.308 -1.336 -0.931", "Sb 0.005 0.000 2.851", "In 2.313 -4.018 0.017", "In -2.322 4.012 0.015", "In -4.637 0.006 0.015", "In 4.639 0.007 0.017", "In -2.321 -1.341 -3.788", "In 2.320 -1.340 -3.788", "In -2.313 -4.022 0.016", "In 0.001 2.682 -3.789", "In 2.327 4.017 0.016", "In -2.319 -1.340 3.797", "In 0.002 2.681 3.799", "In 2.324 -1.341 3.803", "Sb -0.001 0.001 -4.741"], "at_the_reference": ["As 0.000 0.000 0.000", "Sb -0.001 -2.660 -0.935", "Sb 0.001 -0.002 2.821", "Sb -2.307 1.329 -0.937", "Sb 2.307 1.331 -0.937", "In 0.000 -2.674 -3.783", "In 0.000 2.682 3.779", "In -2.318 1.339 -3.783", "In 2.319 1.339 -3.783", "In -2.321 -1.341 3.782", "In 2.315 4.018 0.005", "In 2.323 -1.342 3.782", "In 2.323 -4.013 0.006", "In -2.315 4.017 0.005", "In 4.638 -0.005 0.006", "In -2.324 -4.013 0.007", "In -4.639 -0.006 0.006"]}, "notes_on_the_results": {"doubts": ["The two farthest sites differ by 0.060 eV, or 162% of the largest energy near the fault, so the reference is that uncertain."]}, "run_times": ["r²SCAN relaxation of the perfect crystal, in VASP (2 atoms): 174 s on 16 vCPUs (AMD EPYC).", "r²SCAN relaxation of a fault, with single points of it and of the perfect crystal, in VASP (10 atoms): 151 s on 32 vCPUs (Intel Xeon).", "a search of a guest's sites and forms on the learned potential PET-MAD (120 atoms): 63 s on 16 vCPUs (AMD EPYC).", "r²SCAN runs of the wide cell without a guest, in VASP, 2 runs (120 atoms): 552 to 1,441 s each on 32 vCPUs (AMD EPYC).", "r²SCAN relaxation and single point of a guest at one site, in VASP, 35 runs (120 atoms): 881 to 2,163 s each on 32 vCPUs (AMD EPYC, Intel Xeon).", "HSE06 single points on r²SCAN's structures, in VASP, 3 runs (120 atoms): 1,193 to 1,428 s each on 32 vCPUs (AMD EPYC).", "PBEsol search for the perfect crystal's volume, in VASP (2 atoms): 21 s on 16 vCPUs (Intel Xeon).", "PBEsol single points on r²SCAN's structures, in VASP, 3 runs (120 atoms): 140 to 173 s each on 32 vCPUs (AMD EPYC)."]}